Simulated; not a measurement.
{"material": "Pnma SrCO₃(101) on Fd-3m C(100)", "family": "junctions of semiconductors and insulators", "design": {"substrate": "C", "film": "SrCO3", "fit": 1}, "method": "One abrupt interface between two stoichiometric slabs in vacuum, at 0 K, with the film strained to the substrate. Indices are on the axes of each space group's standard setting. Each crystal was relaxed beforehand in r²SCAN+rVV10 in VASP. The learned potential PET-MAD ranked its faces and endings, and with D3 chose the arrangement, and but for magnetic metals and some other magnets set the film's thinning and inner displacements and each slab's far face, which DFT holds as they are. r²SCAN+rVV10 in our DFT code (PAW, 480 eV, dipole correction) relaxed up to 6 Å on each side of the interface, and the same atoms of each slab alone, for up to three pairs of endings. The values are those of the pair with the highest work of separation less the cost of its two cuts, which is the potential's less what the bare slabs gain in DFT. Band edges are those of the unstrained bulk crystals in HSE06, plus any spin–orbit shift from r²SCAN in VASP, lined up by the atoms' potentials in each slab's middle, and followed to the interface along any field there.", "check_against_measurements": {"summary": "The valence offsets were compared with published measurements on 103 pairs, whatever face was measured, and the conduction offsets on 40, many of them derived from measured gaps. They were 0.91 and 0.93 eV off (root mean square). Half of the valence offsets were within 0.38 eV, but 19 missed by over 1 eV, and the worst by 3.9 eV. Sorted afterwards, those with a face that is said to be made neutral by a partly filled plane, or with a warning of a field, did no better than predicting no change, and those with a gap of over 6 eV were about 1.2 eV off. The work and the dipole are unchecked. About a fifth of the library was added after this comparison: most of its magnets, ordered alloys and semimetals, every crystal of over 24 atoms, and those with Pr, Nd or a noble gas.", "properties": {"valence offset": {"bar": "missed, with a mean error in a change of 0.92 eV, against a bar of 0.35 and 1.76 for predicting no change", "least_change_taken_as_resolved": "0.95 eV"}, "conduction offset": {"bar": "missed, with a mean error in a change of 0.70 eV, against a bar of 0.35 and 1.42 for predicting no change", "least_change_taken_as_resolved": "0.95 eV"}}}, "known_limit": "Our DFT code often warns that a k-mesh, which is shifted off Γ, lacks the crystal's symmetry. For 107 bulk crystals with that warning, the HSE06 gaps were within 0.1 eV of VASP's. Its effect on the slabs is untested.", "warnings": ["Nothing tests how far the two crystals would react in time, or whether this interface could be grown. Other faces, endings or oxygen contents can give very different values."], "caution": "Some of these results are doubtful; see the notes after them.", "substrate": {"formula": "C", "space_group": "Fd-3m", "lattice_lengths_A": [3.559, 3.559, 3.559], "face": "(100)", "cells_in_the_ending": 1, "outer_planes_before_relaxing": "C, C at 0.9 Å, C at 1.8 Å, C at 2.7 Å", "hse06_gap_eV": 5.3, "r2scan_rvv10_gap_without_spin_orbit_coupling_eV": 4.34, "spin_orbit_coupling_included": false, "bare_ionisation_energy_eV": 6.67, "bare_electron_affinity_eV": 1.37}, "film": {"formula": "SrCO3", "space_group": "Pnma", "lattice_lengths_A": [5.914, 5.107, 8.407], "face": "(101)", "cells_in_the_ending": 1, "outer_planes_before_relaxing": "O₂, SrC at 0.3 Å, SrO₃ at 1.0 Å, C at 1.2 Å", "on_the_relaxed_bare_face": "each element's outermost atom lies at a depth of 0.0 Å for O, 0.3 Å for C and 0.5 Å for Sr", "note": "The lattice lengths are the unstrained crystal's, and the bare levels the strained film's.", "hse06_gap_eV": 6.4, "r2scan_rvv10_gap_without_spin_orbit_coupling_eV": 5.05, "spin_orbit_coupling_included": true, "bare_ionisation_energy_eV": 6.84, "bare_electron_affinity_eV": 0.44}, "fit": "1 cell of SrCO₃(101) on 8 of C(100), with [010] along [011], in 50.7 Å² and 224 atoms; the film is strained by −1.5% and −2.1% in the plane and +3.1% along its normal", "values": {"valence_offset_eV": -2.49, "conduction_offset_eV": -1.4, "work_of_separation_J_per_m2": 0.19, "shortest_distance_across_A": 1.49, "interface_dipole_eV": -2.33, "alignment": "staggered (type II), with the lower conduction edge in SrCO₃ and the higher valence edge in C"}, "standard_errors": {}, "definitions": {"valence_offset_eV": "The film's valence edge less the substrate's.", "conduction_offset_eV": "The film's conduction edge less the substrate's.", "work_of_separation_J_per_m2": "The energy to part the interface into two relaxed slabs, with the film still strained.", "shortest_distance_across_A": "The shortest distance between an atom of the substrate and one of the film.", "interface_dipole_eV": "How far joining raises the film's levels against the substrate's, from where a common vacuum level puts them."}, "search": ["the learned potential PET-MAD, with D3's dispersion, relaxed 32 placings, and has a work of separation of 0.33 J/m² for this one", "C ends, before relaxing and in one cell of its face, in C, C at 0.9 Å, C at 1.8 Å, C at 2.7 Å", "SrCO₃ ends, before relaxing and in one cell of its face, in O₂, SrC at 0.3 Å, SrO₃ at 1.0 Å, C at 1.2 Å", "the far face of C, away from the interface, is capped with hydrogen, which the count of atoms includes"], "other_endings": [], "bonding": "shortest distance across 1.49 Å (O–C, the film's atom first); contacts within 1.17 times their covalent radii and 0.7 Å of both atoms' shortest: O–C 3.9 per nm² at 1.49–1.50 Å, Sr–C 3.9 per nm² at 2.73–2.74 Å", "structure": {"cell_A": [[5.033, 0.0, 0.0], [0.0, 10.066, 0.0], [0.0, 0.0, 50.4]], "symbols": "C C C C C C C C C C C C C C C C H H C C C C C C C C C C C C C C C C H H C C C C C C C C C C C C C C C C H H C C C C C C C C C C C C C C C C H H C C C C C C C C C C C C C C C C H H C C C C C C C C C C C C C C C C H H C C C C C C C C C C C C C C C C H H C C C C C C C C C C C C C C C C H H O O Sr C O O O Sr C O O C Sr O O O C Sr O O O O Sr C O O O Sr C O O C Sr O O O C Sr O O O O Sr C O O O Sr C O O C Sr O O O C Sr O O O O Sr C O O O Sr C O O C Sr O O O C Sr O O", "substrate_atoms": 144, "positions_from_the_learned_potential_A": [[0.15, 1.26, 8.71], [5.03, 0.0, 9.55], [1.26, 0.0, 10.45], [1.26, 1.26, 11.33], [5.03, 1.26, 12.22], [0.0, 0.0, 13.1], [1.26, 0.0, 13.99], [1.26, 1.26, 14.88], [0.0, 1.26, 15.77], [0.0, 0.0, 16.66], [1.26, 0.0, 17.55], [1.25, 1.26, 18.44], [5.03, 1.25, 19.39], [0.0, 10.06, 20.33], [1.35, 10.05, 21.15], [1.82, 1.25, 21.81], [4.79, 1.26, 7.7], [1.15, 1.26, 8.46], [0.15, 3.78, 8.71], [5.03, 2.52, 9.55], [1.26, 2.52, 10.45], [1.26, 3.77, 11.33], [5.03, 3.77, 12.22], [0.0, 2.52, 13.1], [1.26, 2.52, 13.99], [1.26, 3.77, 14.88], [0.0, 3.77, 15.77], [0.0, 2.52, 16.66], [1.26, 2.52, 17.55], [1.25, 3.77, 18.44], [0.0, 3.77, 19.39], [0.0, 2.52, 20.34], [1.35, 2.51, 21.14], [1.8, 3.77, 21.86], [4.79, 3.78, 7.7], [1.15, 3.77, 8.46], [0.15, 6.29, 8.71], [5.03, 5.03, 9.55], [1.26, 5.03, 10.45], [1.26, 6.29, 11.33], [5.03, 6.29, 12.22], [0.0, 5.03, 13.1], [1.26, 5.03, 13.99], [1.26, 6.29, 14.88], [0.0, 6.29, 15.77], [0.0, 5.03, 16.66], [1.26, 5.03, 17.55], [1.25, 6.29, 18.43], [0.0, 6.28, 19.38], [0.0, 5.03, 20.32], [1.34, 5.02, 21.13], [1.73, 6.29, 21.85], [4.79, 6.29, 7.7], [1.15, 6.29, 8.46], [0.15, 8.81, 8.71], [5.03, 7.55, 9.55], [1.26, 7.55, 10.45], [1.26, 8.81, 11.33], [5.03, 8.81, 12.22], [0.0, 7.55, 13.1], [1.26, 7.55, 13.99], [1.26, 8.81, 14.88], [0.0, 8.81, 15.77], [0.0, 7.55, 16.66], [1.26, 7.55, 17.55], [1.25, 8.81, 18.44], [5.03, 8.81, 19.38], [5.02, 7.55, 20.3], [1.34, 7.56, 21.11], [1.78, 8.79, 21.89], [4.79, 8.81, 7.7], [1.15, 8.8, 8.46], [2.66, 1.26, 8.71], [2.51, 0.0, 9.55], [3.77, 0.0, 10.45], [3.78, 1.26, 11.33], [2.52, 1.26, 12.22], [2.52, 0.0, 13.1], [3.77, 0.0, 13.99], [3.77, 1.26, 14.88], [2.52, 1.26, 15.77], [2.52, 0.0, 16.66], [3.77, 0.0, 17.55], [3.78, 1.26, 18.44], [2.52, 1.25, 19.27], [2.52, 10.05, 20.1], [3.69, 10.05, 21.15], [3.2, 1.26, 21.81], [2.27, 1.26, 7.7], [3.67, 1.26, 8.46], [2.66, 3.78, 8.71], [2.51, 2.52, 9.55], [3.77, 2.52, 10.45], [3.78, 3.77, 11.33], [2.52, 3.77, 12.22], [2.52, 2.52, 13.1], [3.77, 2.52, 13.99], [3.77, 3.77, 14.88], [2.52, 3.77, 15.77], [2.52, 2.52, 16.66], [3.77, 2.52, 17.55], [3.79, 3.78, 18.44], [2.52, 3.78, 19.27], [2.52, 2.53, 20.1], [3.69, 2.52, 21.15], [3.22, 3.78, 21.86], [2.27, 3.78, 7.7], [3.67, 3.77, 8.46], [2.66, 6.29, 8.71], [2.51, 5.03, 9.55], [3.77, 5.03, 10.45], [3.78, 6.29, 11.33], [2.52, 6.29, 12.22], [2.52, 5.03, 13.1], [3.77, 5.03, 13.99], [3.77, 6.29, 14.88], [2.52, 6.29, 15.77], [2.52, 5.03, 16.66], [3.77, 5.03, 17.55], [3.79, 6.29, 18.44], [2.52, 6.29, 19.26], [2.52, 5.05, 20.11], [3.7, 5.03, 21.13], [3.31, 6.29, 21.85], [2.27, 6.29, 7.7], [3.67, 6.29, 8.46], [2.66, 8.81, 8.71], [2.51, 7.55, 9.55], [3.77, 7.55, 10.45], [3.78, 8.81, 11.33], [2.52, 8.81, 12.22], [2.52, 7.55, 13.1], [3.77, 7.55, 13.99], [3.77, 8.81, 14.88], [2.52, 8.81, 15.77], [2.52, 7.55, 16.66], [3.77, 7.55, 17.55], [3.78, 8.8, 18.44], [2.52, 8.8, 19.27], [2.5, 7.53, 20.1], [3.68, 7.55, 21.11], [3.25, 8.79, 21.88], [2.27, 8.81, 7.7], [3.67, 8.8, 8.46], [1.16, 9.98, 42.7], [3.95, 9.98, 42.7], [2.56, 7.87, 42.18], [0.04, 9.48, 42.36], [1.45, 5.62, 41.83], [3.67, 5.63, 41.82], [0.04, 8.39, 41.65], [2.56, 1.59, 41.5], [2.56, 5.07, 41.54], [0.04, 2.12, 40.83], [2.56, 3.95, 40.86], [0.04, 1.15, 39.98], [0.04, 4.52, 40.0], [2.56, 7.87, 39.74], [1.15, 0.65, 39.57], [3.97, 0.65, 39.57], [2.56, 6.77, 39.06], [0.04, 8.39, 39.05], [1.45, 6.24, 38.69], [3.67, 6.25, 38.69], [1.15, 3.25, 37.88], [3.96, 3.25, 37.88], [2.56, 1.11, 37.46], [0.04, 2.78, 37.43], [1.43, 8.83, 36.97], [3.68, 8.82, 36.97], [0.04, 1.83, 36.58], [2.56, 5.02, 36.63], [2.55, 8.36, 36.54], [0.04, 5.41, 35.93], [2.55, 7.47, 35.61], [0.04, 4.52, 35.0], [0.04, 7.85, 34.91], [2.55, 0.99, 34.96], [1.16, 4.05, 34.57], [3.95, 4.06, 34.57], [2.56, 0.03, 34.11], [0.04, 1.7, 34.08], [1.44, 9.64, 33.66], [3.68, 9.64, 33.66], [1.16, 6.57, 32.89], [3.95, 6.57, 32.89], [2.56, 4.45, 32.48], [0.04, 6.11, 32.44], [1.43, 2.09, 31.98], [3.68, 2.09, 31.98], [0.04, 5.16, 31.59], [2.56, 8.36, 31.64], [2.55, 1.63, 31.55], [0.04, 8.75, 30.94], [2.55, 0.73, 30.62], [0.04, 7.85, 30.01], [0.04, 1.12, 29.92], [2.55, 4.32, 29.97], [1.16, 7.39, 29.58], [3.95, 7.39, 29.58], [2.56, 3.34, 29.15], [0.04, 5.01, 29.12], [1.44, 2.89, 28.69], [3.67, 2.88, 28.69], [1.14, 9.9, 27.84], [3.95, 9.92, 27.81], [2.55, 7.78, 27.58], [0.03, 9.41, 27.42], [1.43, 5.45, 26.88], [3.66, 5.45, 26.89], [0.03, 8.37, 26.64], [2.55, 1.68, 26.7], [2.54, 5.0, 26.44], [0.05, 2.31, 25.91], [2.55, 4.14, 25.46], [0.04, 1.22, 25.19], [0.03, 4.45, 24.92], [2.53, 7.39, 24.95], [1.14, 0.65, 24.9], [3.95, 0.71, 24.84], [2.52, 6.78, 23.91], [0.0, 8.72, 24.16], [1.4, 6.38, 23.29], [3.63, 6.39, 23.28]], "relaxed_positions_A": [[0.15, 1.26, 8.71], [5.03, 0.0, 9.55], [1.26, 0.0, 10.45], [1.26, 1.26, 11.33], [5.03, 1.26, 12.22], [0.0, 0.0, 13.1], [1.26, 0.0, 13.99], [1.26, 1.26, 14.88], [0.0, 1.26, 15.77], [0.0, 0.0, 16.66], [1.26, 0.0, 17.55], [1.25, 1.26, 18.45], [5.03, 1.26, 19.41], [-0.0, 10.06, 20.35], [1.35, 10.05, 21.16], [1.82, 1.25, 21.84], [4.79, 1.26, 7.7], [1.15, 1.26, 8.46], [0.15, 3.78, 8.71], [5.03, 2.52, 9.55], [1.26, 2.52, 10.45], [1.26, 3.77, 11.33], [5.03, 3.77, 12.22], [0.0, 2.52, 13.1], [1.26, 2.52, 13.99], [1.26, 3.77, 14.88], [0.0, 3.77, 15.77], [0.0, 2.52, 16.66], [1.26, 2.52, 17.55], [1.25, 3.78, 18.44], [-0.0, 3.77, 19.4], [0.0, 2.52, 20.36], [1.35, 2.53, 21.17], [1.78, 3.79, 21.92], [4.79, 3.78, 7.7], [1.15, 3.77, 8.46], [0.15, 6.29, 8.71], [5.03, 5.03, 9.55], [1.26, 5.03, 10.45], [1.26, 6.29, 11.33], [5.03, 6.29, 12.22], [0.0, 5.03, 13.1], [1.26, 5.03, 13.99], [1.26, 6.29, 14.88], [0.0, 6.29, 15.77], [0.0, 5.03, 16.66], [1.26, 5.03, 17.55], [1.25, 6.29, 18.43], [0.0, 6.29, 19.38], [-0.0, 5.03, 20.32], [1.33, 5.03, 21.14], [1.72, 6.3, 21.85], [4.79, 6.29, 7.7], [1.15, 6.29, 8.46], [0.15, 8.81, 8.71], [5.03, 7.55, 9.55], [1.26, 7.55, 10.45], [1.26, 8.81, 11.33], [5.03, 8.81, 12.22], [0.0, 7.55, 13.1], [1.26, 7.55, 13.99], [1.26, 8.81, 14.88], [0.0, 8.81, 15.77], [0.0, 7.55, 16.66], [1.26, 7.55, 17.55], [1.25, 8.81, 18.44], [5.03, 8.81, 19.39], [5.04, 7.55, 20.31], [1.35, 7.56, 21.11], [1.75, 8.79, 21.94], [4.79, 8.81, 7.7], [1.15, 8.8, 8.46], [2.66, 1.26, 8.71], [2.51, 0.0, 9.55], [3.77, 0.0, 10.45], [3.78, 1.26, 11.33], [2.52, 1.26, 12.22], [2.52, 0.0, 13.1], [3.77, 0.0, 13.99], [3.77, 1.26, 14.88], [2.52, 1.26, 15.77], [2.52, 0.0, 16.66], [3.77, 0.0, 17.55], [3.78, 1.26, 18.45], [2.52, 1.26, 19.29], [2.52, 10.05, 20.12], [3.68, 10.05, 21.16], [3.21, 1.25, 21.83], [2.27, 1.26, 7.7], [3.67, 1.26, 8.46], [2.66, 3.78, 8.71], [2.51, 2.52, 9.55], [3.77, 2.52, 10.45], [3.78, 3.77, 11.33], [2.52, 3.77, 12.22], [2.52, 2.52, 13.1], [3.77, 2.52, 13.99], [3.77, 3.77, 14.88], [2.52, 3.77, 15.77], [2.52, 2.52, 16.66], [3.77, 2.52, 17.55], [3.79, 3.78, 18.44], [2.52, 3.79, 19.28], [2.52, 2.54, 20.12], [3.69, 2.53, 21.16], [3.25, 3.78, 21.91], [2.27, 3.78, 7.7], [3.67, 3.77, 8.46], [2.66, 6.29, 8.71], [2.51, 5.03, 9.55], [3.77, 5.03, 10.45], [3.78, 6.29, 11.33], [2.52, 6.29, 12.22], [2.52, 5.03, 13.1], [3.77, 5.03, 13.99], [3.77, 6.29, 14.88], [2.52, 6.29, 15.77], [2.52, 5.03, 16.66], [3.77, 5.03, 17.55], [3.79, 6.29, 18.43], [2.52, 6.29, 19.26], [2.51, 5.06, 20.12], [3.69, 5.02, 21.14], [3.31, 6.29, 21.85], [2.27, 6.29, 7.7], [3.67, 6.29, 8.46], [2.66, 8.81, 8.71], [2.51, 7.55, 9.55], [3.77, 7.55, 10.45], [3.78, 8.81, 11.33], [2.52, 8.81, 12.22], [2.52, 7.55, 13.1], [3.77, 7.55, 13.99], [3.77, 8.81, 14.88], [2.52, 8.81, 15.77], [2.52, 7.55, 16.66], [3.77, 7.55, 17.55], [3.78, 8.81, 18.44], [2.52, 8.8, 19.28], [2.52, 7.54, 20.11], [3.69, 7.56, 21.11], [3.29, 8.78, 21.94], [2.27, 8.81, 7.7], [3.67, 8.8, 8.46], [1.15, 10.0, 42.66], [3.94, 10.0, 42.66], [2.55, 7.89, 42.14], [0.03, 9.5, 42.32], [1.44, 5.64, 41.79], [3.66, 5.65, 41.78], [0.03, 8.4, 41.61], [2.55, 1.61, 41.45], [2.55, 5.09, 41.49], [0.04, 2.13, 40.78], [2.55, 3.97, 40.82], [0.03, 1.17, 39.93], [0.03, 4.54, 39.95], [2.55, 7.88, 39.69], [1.14, 0.66, 39.53], [3.96, 0.67, 39.53], [2.55, 6.79, 39.01], [0.03, 8.4, 39.01], [1.44, 6.26, 38.64], [3.66, 6.26, 38.64], [1.14, 3.26, 37.84], [3.95, 3.27, 37.84], [2.55, 1.13, 37.42], [0.03, 2.8, 37.39], [1.42, 8.85, 36.93], [3.67, 8.84, 36.93], [0.03, 1.85, 36.53], [2.55, 5.04, 36.59], [2.54, 8.38, 36.5], [0.03, 5.43, 35.88], [2.54, 7.48, 35.57], [0.03, 4.54, 34.96], [0.03, 7.87, 34.87], [2.54, 1.01, 34.92], [1.15, 4.07, 34.53], [3.94, 4.07, 34.52], [2.55, 0.05, 34.07], [0.03, 1.72, 34.03], [1.43, 9.66, 33.61], [3.67, 9.66, 33.62], [1.15, 6.59, 32.85], [3.94, 6.59, 32.85], [2.55, 4.46, 32.43], [0.03, 6.13, 32.4], [1.42, 2.11, 31.94], [3.67, 2.11, 31.94], [0.03, 5.18, 31.54], [2.55, 8.37, 31.6], [2.54, 1.64, 31.51], [0.03, 8.76, 30.9], [2.54, 0.75, 30.58], [0.03, 7.87, 29.97], [0.03, 1.14, 29.88], [2.54, 4.34, 29.93], [1.15, 7.4, 29.54], [3.94, 7.41, 29.53], [2.55, 3.36, 29.11], [0.03, 5.03, 29.0], [1.43, 2.88, 28.68], [3.66, 2.88, 28.68], [1.14, 9.93, 27.83], [3.95, 9.94, 27.82], [2.54, 7.8, 27.49], [0.03, 9.43, 27.41], [1.42, 5.43, 26.86], [3.66, 5.44, 26.86], [0.02, 8.39, 26.65], [2.55, 1.71, 26.64], [2.54, 5.0, 26.4], [0.04, 2.31, 25.94], [2.54, 4.15, 25.42], [0.04, 1.22, 25.2], [0.02, 4.36, 24.72], [2.53, 7.39, 24.97], [1.14, 0.67, 24.9], [3.95, 0.72, 24.85], [2.53, 6.78, 23.92], [0.0, 8.75, 24.04], [1.4, 6.38, 23.31], [3.64, 6.38, 23.3]], "largest_force_eV_per_A": 0.234}, "notes_on_the_results": {"warnings": ["Alone, the slab of C has states deep in its gap, as a face that isn't fully reconstructed does. Its bare levels, the dipole and the work may therefore be far from a real surface's, and so may the line-up where the crystals hardly bond."]}, "run_times": ["structure search with the learned potential PET-MAD and D3 (224 atoms): 615 s on 16 vCPUs (Intel Xeon).", "r²SCAN+rVV10 potentials and edges of a bulk crystal in our DFT code, 2 runs (2 to 20 atoms): 7 s each on 16 vCPUs (AMD EPYC).", "HSE06 band edges of a bulk crystal in our DFT code, 2 runs (2 to 20 atoms): 4 to 9 s each on 16 vCPUs (AMD EPYC).", "r²SCAN+rVV10 relaxation of a slab in our DFT code, 4 runs (80 to 224 atoms): 62 to 1,246 s each on 16 vCPUs (AMD EPYC, Intel Xeon).", "r²SCAN+rVV10 single point of a slab in our DFT code, 3 runs (80 to 224 atoms): 23 to 147 s each on 16 vCPUs (AMD EPYC, Intel Xeon)."]}